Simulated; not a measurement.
{"formula": "KBe2H5", "space_group": "C2", "property": "band gap", "method": {"name": "HSE06, without phonons or spin–orbit coupling, but for the values that name the coupling", "program": "dft", "known_error": "In our tests on crystals other than halides to which it gave 4 to 6 eV, HSE06 missed 14 measured band gaps by 0.4 eV on average, nearly always too narrow, and 28 edges of absorption by as much, either way."}, "notes": ["HSE06's band edges were sought on its k-mesh, at points where the ground state's bands lie at or near their edges, and where its own levels pointed to a narrower gap. So a place that symmetry doesn't fix is usually taken from those bands, and is only rough.", "Coordinates of k are in the reciprocal axes of the conventional cell."], "values": {"band_gap_eV": 5.82, "gap_type": "indirect", "valence_top_at": "zone-boundary point k = (0, 0, 0.5)", "conduction_bottom_at": "zone-boundary point k = (0.5, 0.5, 0)", "least_direct_gap_eV": 6.62, "least_direct_gap_at": "near k = (0.42, 0.42, 0.11)", "band_gap_with_spin_orbit_eV": 5.82}, "structure": {"cell": {"a": 7.417, "b": 4.142, "c": 5.722, "beta": 92.88}, "sites": [["K", "2a", 0, 0, 0], ["Be", "4c", 0.1663, 0.5838, 0.5781], ["H", "2b", 0, 0.7473, 0.5], ["H", "4c", 0.1629, 0.4816, 0.8104], ["H", "4c", 0.2002, 0.3414, 0.406]], "relaxed_in": "r²SCAN", "starting_structure": "a guess, made by putting other elements into another crystal's structure, and relaxing or resizing it with learned potentials"}, "ground_state": {"method": "r²SCAN", "program": "dft", "energy_above_hull_meV_per_atom": 0, "band_gap_eV": 5.1, "magnetic_order": "none"}, "notes_on_the_results": {"notes": ["Spin–orbit coupling doesn't change the gap in r²SCAN on this structure, and so is taken not to change HSE06's."]}, "run_times": {"this_property": ["HSE06 single point with band energies (8 atoms, 64 k-points, bands at 3 k-points): 5 s on 16 vCPUs (AMD EPYC).", "r²SCAN+SOC single point with band energies (8 atoms, 96 k-points, with a search for the band edges over many further k-points): 15 s on 16 vCPUs (Intel Xeon).", "Together these used 5.3 vCPU-minutes.", "Of these, the runs added for a study of the band edges with spin–orbit coupling (methods run: r²SCAN+SOC) used 4.0 vCPU-minutes.", "A calculation may also rest on runs that weren't added for it."]}}